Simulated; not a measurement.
{"reaction": "CuCp + CH3CH2I → Cu(C2H5)CpI", "what": "Oxidative addition in the gas: the metal inserts into the C–I bond of CH3CH2I.", "abbreviations": {"Cp": "cyclopentadienyl, C5H5"}, "about": "One reaction of two uncharged molecules in the gas. The first is a precursor for atomic layer or chemical vapour deposition, a fragment of one or the product of its earlier exchanges, and the other a co-reactant, etchant, by-product or radical that it may meet. Such reactions run where doses overlap, and are only analogues of those on a surface. The reaction was listed by rule, so the same pair may react faster in another way, and its molecules may never have been made. Each is taken as a monomer, though some, such as BH3 and many of Al's, dimerise. Formulas show which atoms are joined, and no multiple bonds.", "method": {"program": "PySCF 2.15.1, in Gaussian basis sets with density fitting. Elements beyond Kr have scalar-relativistic core potentials, and lighter ones no relativity.", "search": "The learned potential OrbMol-v2 searched each molecule's shapes, conformers and spins. It sought the path from random guesses with the bonds half made, and by drawing the free molecules together, and followed each saddle down on both sides. Isomers of one complex are taken to interconvert freely.", "structures": "The lowest few forms of each molecule and the lowest path's saddles were relaxed in ωB97X-D3(BJ), in def2-TZVP with def2-SVP on C and H. So were that path's intermediates, and the reactants' complex and the deepest one where the potential binds them by over 34 kJ/mol, in one whole spin. That functional also gave the harmonic vibrations (by finite differences), the dipoles, the Mayer bond orders and the Hirshfeld charges, whose free atoms are spherical, spin-restricted Hartree–Fock ones.", "energies": "Single points on those structures in def2-TZVPD, with no counterpoise correction. ωB97M-V is the main method, and each molecule has the spin that is lowest in it. Open shells are unrestricted, and so is a singlet saddle, pair's complex or molecule with a partly filled d shell, where ωB97X-D3(BJ) finds that lower. Those states were tested for stability only in that functional, from which the others start. The d⁰ molecules of Cr, Ru and Os were tested too, unless a doubt says otherwise, but are taken as open shells only where all four functionals prefer that by 8 kJ/mol or more, since exact exchange favours it. Other singlet molecules are restricted and untested. r²SCAN has no exact exchange, and usually puts barriers too low. Spin–orbit coupling is left out, but for the levels of free O, OH and halogen atoms, which are from separate first-order PBE0 runs in our DFT code.", "thermal_terms": "Ideal gases at 1 bar, of rigid rotors with unscaled harmonic vibrations, each in one conformer. The entropy of modes under about 100 cm⁻¹ is damped by Grimme's formula. All the methods share these terms.", "rates": "Transition-state theory from the free reactants over each saddle, with Eckart's tunnelling. That is in series with their meeting, as hard spheres 5 Å across, and with the products' parting, by detailed balance with such a meeting (or for a single product, with its falling apart at kT/h). They're forward rates, in the limit of high pressure, with any complex in a steady state. An error of 10 kJ/mol changes one eightfold at 300 °C. The shared entropies' error can be tenfold too, and isn't in the spread."}, "known_errors": ["Against measurements on small molecules, ωB97M-V missed three of our five marks. Its reaction enthalpies are off by 7 kJ/mol on average (8%) in 27 cases with no transition metal, which passed, and by 20 (24%) in 14 with one, which missed. Its 16 rates of abstraction are off threefold on average, which passed. Its 12 other rates are off twentyfold, and their changes between like cases by 106%, which missed. The worst are its only two of transition metals: Ti(NMe2)4 with NH3 is ten million times too slow, for no known reason, and Fe(CO)4 with H2, which changes spin, 20,000 times too fast. Its 20 activation energies are off by 7 kJ/mol (42%), which missed. In that order CCSD(T), which lacks that Ti case, is off by 6%, 16%, elevenfold, eightfold and 21%. Four more cases have no calculated rate. Nearly all the rates are of silanes and germanes, and none is of Mo, W, Ru, Rh or Ir, nor of an exchange between centres, a silylation, an addition to an oxo or a transfer of O.", "In 47 random cases with a rate, most of them small, a separate search from other random starts gave one over ten times higher in 1 (2%), by 300,000 times, and over ten times lower in 2.", "DFT refines only the potential's lowest saddle for a stage, unless that fails. "], "molecules": {"CuCp": {"spin": "singlet", "charges_e": ["Cu +0.42"], "dipole_D": 2.8, "symmetry_number": 5}, "CH3CH2I": {"spin": "singlet", "reacting_bonds": ["C–I 2.13 Å, order 1.03"], "charges_e": ["C -0.08"], "dipole_D": 1.91, "symmetry_number": 1}, "Cu(C2H5)CpI": {"spin": "singlet", "reacting_bonds": ["Cu–C 1.96 Å, order 0.81", "Cu–I 2.43 Å, order 0.96"], "charges_e": ["Cu +0.47"], "dipole_D": 4.28, "symmetry_number": 1}}, "the_parted_bond_in_the_product": "C–I 3.27 Å, order 0.05", "reaction_enthalpy_at_298_K_kJ_mol": {"ωB97M-V": -75.6, "PW6B95-D3(BJ)": -95.6, "PBE0-D3(BJ)": -106.8, "r²SCAN-D4": -169.2, "range": "93.6 kJ/mol, 84% of their mean size", "signs": "agree"}, "of_which_zero_point_kJ_mol": 4.0, "reaction_entropy_at_298_K_J_mol_K": -151.6, "ωB97M-V_reaction_free_energy_at_1_bar_kJ_mol": {"100 °C": -18.0, "200 °C": -1.7, "300 °C": 14.5, "400 °C": 30.7}, "paths": [{"whole_spin": "singlet", "tries": 176, "path": "The lowest found. A lower one may exist.", "stages": [{"saddle_between": "the reactants' complex and the product, by descents in DFT", "imaginary_mode_cm-1": "247i", "enthalpy_over_the_free_reactants_at_298_K_kJ_mol": {"ωB97M-V": -24.6, "PW6B95-D3(BJ)": -41.9, "PBE0-D3(BJ)": -48.9, "r²SCAN-D4": -93.5, "range": "68.9 kJ/mol, 132% of their mean size", "signs": "agree"}, "of_which_zero_point_kJ_mol": -0.7, "entropy_at_298_K_J_mol_K": -149.6, "parting": ["C–I 2.45 Å, order 0.62"], "forming": ["Cu–C 2.16 Å, order 0.43", "Cu–I 2.42 Å, order 0.69"], "charge_on_the_first_reactants_atoms_e": -0.02, "structure_Å": "Cu 0.00 0.00 0.00; C 1.98 -0.60 0.90; H 2.33 -0.22 1.86; C 2.22 0.00 -0.37; H 2.80 0.90 -0.55; C 1.60 -0.82 -1.36; H 1.62 -0.65 -2.44; C 0.97 -1.91 -0.70; H 0.43 -2.73 -1.18; C 1.21 -1.78 0.70; H 0.88 -2.48 1.48; C -2.73 -1.14 -0.11; H -3.42 -0.83 0.69; H -2.01 -1.86 0.31; H -3.31 -1.66 -0.89; C -2.03 0.05 -0.74; H -2.71 0.81 -1.11; H -1.34 -0.21 -1.56; I -1.45 1.65 1.02"}], "lowest_complexes_found": [{"what": "the reactants' complex", "enthalpy_over_the_free_reactants_at_298_K_kJ_mol": {"ωB97M-V": -104.1, "PW6B95-D3(BJ)": -109.3, "PBE0-D3(BJ)": -115.9, "r²SCAN-D4": -136.6, "range": "32.5 kJ/mol, 28% of their mean size", "signs": "agree"}, "entropy_at_298_K_J_mol_K": -140.2, "parting": ["C–I 2.14 Å, order 1.00"], "forming": ["Cu–C 3.45 Å, order 0.00", "Cu–I 2.44 Å, order 0.63"], "charge_on_the_first_reactants_atoms_e": -0.17}]}], "rates": {"°C": [100, 200, 300, 400], "log10_rate_constant_cm3_per_molecule_and_s": {"ωB97M-V": [-10.9, -11.6, -12.0, -12.2], "PW6B95-D3(BJ)": [-9.6, -9.9, -10.4, -10.9], "PBE0-D3(BJ)": [-9.6, -9.6, -9.9, -10.4], "r²SCAN-D4": [-9.6, -9.5, -9.5, -9.5], "range": [1.3, 2.1, 2.5, 2.7]}, "ωB97M-V_log10_chance_per_collision": [-1.4, -2.0, -2.5, -2.8], "ωB97M-V_limited_at_300_°C_by": "a saddle", "ωB97M-V_tunnelling_factor_at_the_highest_saddle": [1.0, 1.0, 1.0, 1.0]}, "doubts": ["A single product has to lose its energy in collisions, so at a reactor's low pressure the rate can be far lower, or the product may fall apart in another way.", "Only side-on paths were sought, and none by attack on the carbon's back or by radicals.", "Some of these results are doubtful; see the notes after them."], "notes_on_the_results": {"doubts": ["In ωB97X-D3(BJ) Cu(C2H5)CpI has a singlet form at least 163 kJ/mol lower, in which a new C–C bond has formed and a ligand has left the Cu, so it may not last.", "Its highest saddle lies below the free reactants in electronic energy, where transition-state theory overstates the rate. No barrier was sought on the way into the complex before it."]}, "run_times": ["search over shapes, conformers and spins, with the learned potential OrbMol-v2, 3 runs (8 to 19 atoms): 19 to 142 s each on 4 vCPUs (AMD EPYC).", "ωB97X-D3(BJ) relaxations and vibrations, and single points in four functionals, in PySCF, 2 runs (11 to 19 atoms): 240 to 4,151 s each on 8 vCPUs (AMD EPYC).", "ωB97X-D3(BJ) relaxations and vibrations, and single points in four functionals, in PySCF (8 atoms): 100 s on 4 vCPUs (AMD EPYC).", "search for a reaction's path, with the learned potential OrbMol-v2, 2 runs (19 atoms): 538 to 589 s each on 16 vCPUs (AMD EPYC).", "ωB97X-D3(BJ) saddle search and vibrations, and single points in four functionals, in PySCF (19 atoms): 5,022 s on 8 vCPUs (Intel Xeon).", "ωB97X-D3(BJ) relaxation of a complex, its vibrations, and single points in four functionals, in PySCF (19 atoms): 1,729 s on 8 vCPUs (AMD EPYC)."]}